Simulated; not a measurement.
{"series": "Solutes and the host's own atoms diffusing along the coincidence interface of Ru(0001) with TiN(001)", "what_changes": "the moving element", "about": "These values are gathered from the members' own records, and the series may have further members that aren't given here. A pair of members is compared in the methods that have both. The methods disagree on it if two put it in opposite orders, each by more than any stated margin, and it's otherwise too close to tell if one is within that margin. Signs are counted likewise. A percentage is null where the mean size is within the margin. Agreement between methods doesn't show that they're right.", "quantities": [{"quantity": "activation energy in the easiest direction, in eV", "methods_and_checks": [{"for": ["H", "C", "N", "O", "Ti", "Cu", "Mo", "Ru's own atoms", "Ta", "W"], "about": "r²SCAN forms and saddles in the DFT code, from a learned potential's search, with the other methods as single points on those structures, scaled to their own lattices. They're at 0 K, with one defect in a small periodic cell. Each activation energy counts from the lowest state in its own cell, so an interface that binds the mover can have a higher one than the crystal and still carry more. H, B, C, N and O were made to travel only as interstitials. Guests weren't tried inside the liner or cap. This sort missed its lab check, of activation energies along wires' interfaces. Differences between liners or caps were off by 0.39 eV, or 128% of their measured size. Real liners and caps are often amorphous, and ours are crystals."}, {"for": ["Co"], "about": "r²SCAN forms and saddles in the DFT code, from a learned potential's search, with the other methods as single points on those structures, scaled to their own lattices. They're at 0 K, with one defect in a small periodic cell. Each activation energy counts from the lowest state in its own cell, so an interface that binds the mover can have a higher one than the crystal and still carry more. H, B, C, N and O were made to travel only as interstitials. Guests weren't tried inside the liner or cap. This sort missed its lab check, of activation energies along wires' interfaces. Differences between liners or caps were off by 0.39 eV, or 128% of their measured size. Real liners and caps are often amorphous, and ours are crystals."}], "members": [{"member": "H", "r²SCAN": 0.45, "PBEsol": 0.52, "RPBE": 0.42}, {"member": "C", "r²SCAN": 1.61, "PBEsol": 1.81, "RPBE": 1.51}, {"member": "N", "r²SCAN": 1.47, "PBEsol": 1.37, "RPBE": 1.29}, {"member": "O", "r²SCAN": 1.84, "PBEsol": 1.86, "RPBE": 1.63}, {"member": "Ti", "r²SCAN": 3.28, "PBEsol": 3.41, "RPBE": 3.05}, {"member": "Co", "r²SCAN": 3.29, "PBEsol": 3.82, "RPBE": 3.21}, {"member": "Cu", "r²SCAN": 3.31, "PBEsol": 3.59, "RPBE": 3.02}, {"member": "Mo", "r²SCAN": 3.74, "PBEsol": 4.09, "RPBE": 3.53}, {"member": "Ru's own atoms", "r²SCAN": 2.48, "PBEsol": 2.64, "RPBE": 2.34}, {"member": "Ta", "r²SCAN": 3.58, "PBEsol": 4.06, "RPBE": 3.39}, {"member": "W", "r²SCAN": 3.95, "PBEsol": 4.27, "RPBE": 3.72}], "agreement": {"margin": 0.05, "PBEsol against r²SCAN": {"on_each_member's_sign": {"agree": 11, "disagree": 0}, "on_each_pair's_order": {"agree": 50, "disagree": 0, "too_close_to_tell": 5}, "mean_difference": 0.222, "mean_absolute_difference_as_percent_of_the_mean_size": 9.1, "mean_absolute_difference_in_changes_between_members_as_percent_of_their_mean_size": 17.5}, "RPBE against r²SCAN": {"on_each_member's_sign": {"agree": 11, "disagree": 0}, "on_each_pair's_order": {"agree": 52, "disagree": 0, "too_close_to_tell": 3}, "mean_difference": -0.172, "mean_absolute_difference_as_percent_of_the_mean_size": 6.5, "mean_absolute_difference_in_changes_between_members_as_percent_of_their_mean_size": 6.8}}}, {"quantity": "segregation energy of the lowest state, in eV (negative where it's bound)", "methods_and_checks": [{"for": ["H", "C", "N", "O", "Ti", "Cu", "Mo", "Ta", "W"], "about": "r²SCAN forms and saddles in the DFT code, from a learned potential's search, with the other methods as single points on those structures, scaled to their own lattices. They're at 0 K, with one defect in a small periodic cell. Each activation energy counts from the lowest state in its own cell, so an interface that binds the mover can have a higher one than the crystal and still carry more. H, B, C, N and O were made to travel only as interstitials. Guests weren't tried inside the liner or cap. This sort missed its lab check, of activation energies along wires' interfaces. Differences between liners or caps were off by 0.39 eV, or 128% of their measured size. Real liners and caps are often amorphous, and ours are crystals."}, {"for": ["Co"], "about": "r²SCAN forms and saddles in the DFT code, from a learned potential's search, with the other methods as single points on those structures, scaled to their own lattices. They're at 0 K, with one defect in a small periodic cell. Each activation energy counts from the lowest state in its own cell, so an interface that binds the mover can have a higher one than the crystal and still carry more. H, B, C, N and O were made to travel only as interstitials. Guests weren't tried inside the liner or cap. This sort missed its lab check, of activation energies along wires' interfaces. Differences between liners or caps were off by 0.39 eV, or 128% of their measured size. Real liners and caps are often amorphous, and ours are crystals."}], "members": [{"member": "H", "r²SCAN": -0.14, "PBEsol": -0.14, "RPBE": -0.13}, {"member": "C", "r²SCAN": -1.04, "PBEsol": -1.09, "RPBE": -1.0}, {"member": "N", "r²SCAN": -1.31, "PBEsol": -1.11, "RPBE": -1.22}, {"member": "O", "r²SCAN": -2.33, "PBEsol": -2.26, "RPBE": -2.22}, {"member": "Ti", "r²SCAN": -0.72, "PBEsol": -0.8, "RPBE": -0.72}, {"member": "Co", "r²SCAN": -0.95, "PBEsol": -1.01, "RPBE": -0.88}, {"member": "Cu", "r²SCAN": -1.31, "PBEsol": -1.39, "RPBE": -1.22}, {"member": "Mo", "r²SCAN": -0.33, "PBEsol": -0.33, "RPBE": -0.3}, {"member": "Ta", "r²SCAN": -0.63, "PBEsol": -0.74, "RPBE": -0.65}, {"member": "W", "r²SCAN": -0.38, "PBEsol": -0.38, "RPBE": -0.36}], "agreement": {"margin": 0.05, "PBEsol against r²SCAN": {"on_each_member's_sign": {"agree": 10, "disagree": 0}, "on_each_pair's_order": {"agree": 42, "disagree": 0, "too_close_to_tell": 3}, "mean_difference": -0.011, "mean_absolute_difference_as_percent_of_the_mean_size": 7.1, "mean_absolute_difference_in_changes_between_members_as_percent_of_their_mean_size": 13.7}, "RPBE against r²SCAN": {"on_each_member's_sign": {"agree": 10, "disagree": 0}, "on_each_pair's_order": {"agree": 43, "disagree": 0, "too_close_to_tell": 2}, "mean_difference": 0.044, "mean_absolute_difference_as_percent_of_the_mean_size": 5.3, "mean_absolute_difference_in_changes_between_members_as_percent_of_their_mean_size": 7.2}}}, {"quantity": "activation energy in the easiest direction less the perfect crystal's, in eV", "methods_and_checks": [{"for": ["H", "C", "N", "O", "Ti", "Cu", "Mo", "Ru's own atoms", "Ta", "W"], "about": "r²SCAN forms and saddles in the DFT code, from a learned potential's search, with the other methods as single points on those structures, scaled to their own lattices. They're at 0 K, with one defect in a small periodic cell. Each activation energy counts from the lowest state in its own cell, so an interface that binds the mover can have a higher one than the crystal and still carry more. H, B, C, N and O were made to travel only as interstitials. Guests weren't tried inside the liner or cap. This sort missed its lab check, of activation energies along wires' interfaces. Differences between liners or caps were off by 0.39 eV, or 128% of their measured size. Real liners and caps are often amorphous, and ours are crystals."}, {"for": ["Co"], "about": "r²SCAN forms and saddles in the DFT code, from a learned potential's search, with the other methods as single points on those structures, scaled to their own lattices. They're at 0 K, with one defect in a small periodic cell. Each activation energy counts from the lowest state in its own cell, so an interface that binds the mover can have a higher one than the crystal and still carry more. H, B, C, N and O were made to travel only as interstitials. Guests weren't tried inside the liner or cap. This sort missed its lab check, of activation energies along wires' interfaces. Differences between liners or caps were off by 0.39 eV, or 128% of their measured size. Real liners and caps are often amorphous, and ours are crystals."}], "members": [{"member": "H", "r²SCAN": -0.07, "PBEsol": -0.07, "RPBE": -0.08}, {"member": "C", "r²SCAN": 0.15, "PBEsol": 0.23, "RPBE": 0.11}, {"member": "N", "r²SCAN": 0.46, "PBEsol": 0.3, "RPBE": 0.42}, {"member": "O", "r²SCAN": 0.71, "PBEsol": 0.82, "RPBE": 0.65}, {"member": "Ti", "r²SCAN": -1.78, "PBEsol": -1.91, "RPBE": -1.68}, {"member": "Co", "r²SCAN": -1.51, "PBEsol": -1.37, "RPBE": -1.37}, {"member": "Cu", "r²SCAN": -1.44, "PBEsol": -1.43, "RPBE": -1.41}, {"member": "Mo", "r²SCAN": -1.52, "PBEsol": -1.46, "RPBE": -1.37}, {"member": "Ru's own atoms", "r²SCAN": -2.79, "PBEsol": -2.92, "RPBE": -2.57}, {"member": "Ta", "r²SCAN": -1.51, "PBEsol": -1.3, "RPBE": -1.35}, {"member": "W", "r²SCAN": -1.32, "PBEsol": -1.29, "RPBE": -1.19}], "agreement": {"margin": 0.05, "PBEsol against r²SCAN": {"on_each_member's_sign": {"agree": 11, "disagree": 0}, "on_each_pair's_order": {"agree": 48, "disagree": 2, "too_close_to_tell": 5}, "mean_difference": 0.02, "mean_absolute_difference_as_percent_of_the_mean_size": 8.0, "mean_absolute_difference_in_changes_between_members_as_percent_of_their_mean_size": 11.2}, "RPBE against r²SCAN": {"on_each_member's_sign": {"agree": 11, "disagree": 0}, "on_each_pair's_order": {"agree": 49, "disagree": 1, "too_close_to_tell": 5}, "mean_difference": 0.0709, "mean_absolute_difference_as_percent_of_the_mean_size": 8.1, "mean_absolute_difference_in_changes_between_members_as_percent_of_their_mean_size": 9.2}}}, {"quantity": "activation energy of that mover's dilute flux in the easiest direction less the perfect crystal's, in eV (with the segregation energy counted)", "methods_and_checks": [{"for": ["H", "C", "N", "O", "Ti", "Cu", "Mo", "Ta", "W"], "about": "r²SCAN forms and saddles in the DFT code, from a learned potential's search, with the other methods as single points on those structures, scaled to their own lattices. They're at 0 K, with one defect in a small periodic cell. Each activation energy counts from the lowest state in its own cell, so an interface that binds the mover can have a higher one than the crystal and still carry more. H, B, C, N and O were made to travel only as interstitials. Guests weren't tried inside the liner or cap. This sort missed its lab check, of activation energies along wires' interfaces. Differences between liners or caps were off by 0.39 eV, or 128% of their measured size. Real liners and caps are often amorphous, and ours are crystals."}, {"for": ["Co"], "about": "r²SCAN forms and saddles in the DFT code, from a learned potential's search, with the other methods as single points on those structures, scaled to their own lattices. They're at 0 K, with one defect in a small periodic cell. Each activation energy counts from the lowest state in its own cell, so an interface that binds the mover can have a higher one than the crystal and still carry more. H, B, C, N and O were made to travel only as interstitials. Guests weren't tried inside the liner or cap. This sort missed its lab check, of activation energies along wires' interfaces. Differences between liners or caps were off by 0.39 eV, or 128% of their measured size. Real liners and caps are often amorphous, and ours are crystals."}], "members": [{"member": "H", "r²SCAN": -0.21, "PBEsol": -0.21, "RPBE": -0.21}, {"member": "C", "r²SCAN": -0.89, "PBEsol": -0.87, "RPBE": -0.89}, {"member": "N", "r²SCAN": -0.85, "PBEsol": -0.81, "RPBE": -0.81}, {"member": "O", "r²SCAN": -1.62, "PBEsol": -1.44, "RPBE": -1.57}, {"member": "Ti", "r²SCAN": -2.5, "PBEsol": -2.71, "RPBE": -2.41}, {"member": "Co", "r²SCAN": -2.46, "PBEsol": -2.38, "RPBE": -2.25}, {"member": "Cu", "r²SCAN": -2.75, "PBEsol": -2.82, "RPBE": -2.63}, {"member": "Mo", "r²SCAN": -1.85, "PBEsol": -1.79, "RPBE": -1.67}, {"member": "Ta", "r²SCAN": -2.14, "PBEsol": -2.04, "RPBE": -2.0}, {"member": "W", "r²SCAN": -1.7, "PBEsol": -1.67, "RPBE": -1.54}], "agreement": {"margin": 0.05, "PBEsol against r²SCAN": {"on_each_member's_sign": {"agree": 10, "disagree": 0}, "on_each_pair's_order": {"agree": 43, "disagree": 0, "too_close_to_tell": 2}, "mean_difference": 0.023, "mean_absolute_difference_as_percent_of_the_mean_size": 4.7, "mean_absolute_difference_in_changes_between_members_as_percent_of_their_mean_size": 11.9}, "RPBE against r²SCAN": {"on_each_member's_sign": {"agree": 10, "disagree": 0}, "on_each_pair's_order": {"agree": 42, "disagree": 0, "too_close_to_tell": 3}, "mean_difference": 0.099, "mean_absolute_difference_as_percent_of_the_mean_size": 5.8, "mean_absolute_difference_in_changes_between_members_as_percent_of_their_mean_size": 9.2}}}]}